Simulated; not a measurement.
{"formula": "Ca2Cu7Zn3", "space_group": "P2/m", "property": "Bader charges", "method": {"name": "r²SCAN, with Bader's analysis of the density", "program": "our DFT code", "known_error": "In our tests on over 100 crystals, our DFT code's and VASP's mean charges of an element differed by 0.01 e in the median, and by about 0.3 e at most, in perchlorates, where our DFT code's match a calculation with all the electrons."}, "notes": ["Sites are numbered by element in the order of the structure's list, and are given only where an element's atoms differ by 0.05 e or more.", "A Bader charge is not an oxidation state: in a salt it's usually smaller, and in an alloy it also counts how the atoms share the space.", "Our own script averages the atoms' charges, and gives any maximum of the density on a bond between two like atoms of a non-metal or metalloid to those atoms.", "Electrons between the atoms, as in an electride, count as an atom's unless the density has a maximum there."], "structure": {"cell": {"a": 5.107, "b": 4.064, "c": 8.893, "beta": 90.55}, "sites": [["Ca", "2m", 0.2502, 0, 0.247], ["Cu", "1b", 0, 0.5, 0], ["Cu", "1e", 0.5, 0.5, 0], ["Cu", "1f", 0, 0.5, 0.5], ["Cu", "2m", 0.2448, 0, 0.5816], ["Cu", "2m", 0.2513, 0, 0.9192], ["Zn", "1h", 0.5, 0.5, 0.5], ["Zn", "2n", 0.2429, 0.5, 0.753]], "relaxed_in": "r²SCAN", "starting_structure": "a guess, made by putting other elements into another crystal's structure, and relaxing or resizing it with learned potentials"}, "values": {"mean_charges_e": {"Ca": 1.38, "Cu": -0.35, "Zn": -0.11}, "charges_of_unlike_sites_e": {"Cu1": -0.32, "Cu2": -0.31, "Cu3": -0.36, "Cu4": -0.38, "Cu5": -0.34}, "mean_basin_volumes_Å3": {"Ca": 13.4, "Cu": 15.6, "Zn": 16.2}}, "ground_state": {"method": "r²SCAN", "program": "our DFT code", "energy_above_hull_meV_per_atom": 0, "magnetic_order": "none"}, "run_times": {"this_property": ["Our DFT code, r²SCAN single point with Bader charges (12 atoms, 448 k-points): 30 s on 16 vCPUs (AMD EPYC)."]}}